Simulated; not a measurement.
{"subject": "Diffusion of B along the Σ7 (21-30)[0001] symmetric tilt boundary of Ru (hcp)", "series": ["Solutes and the host's own atoms diffusing along the Σ7 (21-30)[0001] symmetric tilt boundary of Ru (hcp), in which the moving element changes", "Diffusion of B along grain boundaries of Ru (hcp), in which the boundary changes", "Diffusion of B along the Σ7 (21-30)[0001] symmetric tilt boundary of metals, in which the host changes"], "method": "Plane-wave PAW r²SCAN, at a cutoff of 450 eV, with no spin–orbit coupling, zero-point energy, tunnelling or entropy. The periodic cell has 108 sites and one defect, 8.3 Å from its images. Its size is fixed, as are the atoms at its second boundary, 12.2 Å away. The perfect crystal's cell has 96 sites, and meshes that are about as dense. A learned potential proposed the defect's forms and the hops between them, some of several atoms at once, within about 4.5 Å of the boundary. An optimiser of ours then relaxed on r²SCAN's forces the forms that might be lowest, and the forms and saddles of the lowest routes, aiming at 0.03 eV/Å, on 6 k-points and with a Gaussian smearing of 0.25 eV. Those runs had no spin. Hops in which atoms pass from site to site in a ring round the cell were left out. Each relaxed hop was traced from end to end, in steps that move no atom by more than about 1 Å, so a short one may have no points but its ends and its top. No frequencies were calculated. Each energy is a single point on 39 k-points, with a search for lower electronic states, extrapolated from a smearing of 0.15 eV. There the program solves a few k-points and interpolates to the rest, and the search's trials take a coarser mesh. The other methods are such single points on r²SCAN's deciding structures, on 39 k-points, scaled to their own volume of Ru: PBEsol (360 eV, lengths × 0.9954) and RPBE (360 eV, lengths × 1.0116). Lengths, charges and moments are r²SCAN's. A route is a chain of hops that carries B on without end, at least partly along the named direction, and its migration barrier is its highest point over that defect's lowest form. Each activation energy counts from the lowest state in its own cell, so where the boundary binds the mover it can have a higher one than the crystal and still carry more. An activation energy adds the cost of forming that defect from the lowest state of B in the same cell, with the host's atoms taken from or given to the perfect crystal. B was made to travel only as an interstitial.", "known_errors": "In random cases without a gap, a second search, twice as hard and on another potential, changed the easiest direction's value by 0.03 eV on average (2% of the mean value), and by over 0.1 eV in 4 of 32, and the other direction's by 0.02 eV on average (1% of the mean value), and by over 0.1 eV in 3 of 32. In tests, mostly of metals' grain boundaries, a new search in a cell of about twice the area changed the easiest direction's value by 0.15 eV on average (8% of the mean value), and by over 0.1 eV in 7 of 12, and the other direction's by 0.13 eV on average (6% of the mean value), and by over 0.1 eV in 3 of 11. One ordered boundary or interface at 0 K isn't a real one, which is more disordered and has many routes.", "lab_check": "This sort missed its lab check, of activation energies in metals. Differences between guests in one metal were off by 0.41 eV, or 148% of their measured size. Differences between metals' self-diffusion were off by 0.50 eV, or 54% of their measured size. Most guests' measurements are of the triple product, which includes segregation, and were compared with the route's top over the guest in the perfect crystal. The median of three of our higher-energy boundaries stood for a polycrystal. Each was taken in its easiest direction, though a real polycrystal needs the harder ones too.", "clean_boundary": {"method": "r²SCAN", "crystal": "hcp", "sigma": 7, "disorientation_deg": 21.79, "energy_J_m2": 1.841, "excess_volume_A": 0.29, "work_of_separation_J_m2": 5.22, "roomiest_hole_radius_A": 2.02, "roomiest_hole_radius_in_the_bulk_A": 1.89, "repeat_in_coincidence_cells": 1, "found_by": "A search of 1,330 trials on interatomic potentials, ranked by the learned PET-MAD, varied the grains' slide, the boundary's number of atoms and its repeat, at the crystal's composition. r²SCAN relaxed the lowest candidates, and this is the lowest of those that ended soundly, or the simplest that ties with it."}, "in_the_perfect_crystal": [{"defect": "B on a site", "searched": {"PET-MAD": {"starts": 5, "forms": 1}, "r²SCAN": {"forms": 1}}, "forms": [{"form": "A", "B": {"neighbours_A": {"Ru": [2.2, 2.2, 2.42, 2.43, 2.51, 2.52]}, "next_atom_beyond_those_A": 2.78, "Voronoi_volume_A3": 12.8, "from_the_nearest_Ru_site_A": 0.63, "Bader_charge_e": -0.16}, "over_the_lowest_form_eV": {"r²SCAN": 0.0}}], "lowest_form_over_the_lowest_state_of_B_here_eV": {"r²SCAN": 1.07, "PBEsol": 1.0, "RPBE": 1.1}}, {"defect": "B as an interstitial", "searched": {"PET-MAD": {"starts": 19, "forms": 2, "paths": 4}, "r²SCAN": {"forms": 1, "paths": 1}}, "forms": [{"form": "A", "B": {"neighbours_A": {"Ru": [2.01, 2.02, 2.02, 2.02, 2.02, 2.02]}, "next_atom_beyond_those_A": 3.33, "Voronoi_volume_A3": 8.2, "Bader_charge_e": -0.12}, "over_the_lowest_form_eV": {"r²SCAN": 0.0}}], "lowest_form_over_the_lowest_state_of_B_here_eV": {"r²SCAN": 0.0, "PBEsol": 0.0, "RPBE": 0.0}, "main_hops": [{"hop": 1, "between_forms": ["A", "A"], "atoms_that_move_A": [["B", 2.13]], "B_at_the_top": {"neighbours_A": {"Ru": [1.87, 1.87, 1.87]}, "next_atom_beyond_those_A": 2.62, "Voronoi_volume_A3": 9.5, "Bader_charge_e": 0.65}, "top_over_its_two_ends_eV": {"r²SCAN": [1.75, 1.75]}, "top_over_the_lowest_form_eV": {"r²SCAN": 1.75}}], "lowest_route_in_any_direction": {"hops_in_a_repeat": 2, "repeat_A": 4.26, "highest_hop": 1, "migration_barrier_eV": {"r²SCAN": 1.75, "PBEsol": 1.81, "RPBE": 1.67}}}], "at_the_boundary": [{"defect": "B on a site", "searched": {"PET-MAD": {"starts": 35, "forms": 21}, "r²SCAN": {"forms": 3}}, "forms": [{"form": "A", "B": {"height_A": 0.73, "neighbours_A": {"Ru": [2.22, 2.31, 2.32, 2.48, 2.48, 2.51, 2.53, 2.53, 2.54]}, "next_atom_beyond_those_A": 3.42, "Voronoi_volume_A3": 11.8, "from_the_nearest_Ru_site_A": 0.43, "Bader_charge_e": -0.23}, "over_the_lowest_form_eV": {"r²SCAN": 0.0}}, {"form": "B", "B": {"height_A": 0.67, "neighbours_A": {"Ru": [2.09, 2.16, 2.21, 2.35, 2.35, 2.45, 2.65]}, "next_atom_beyond_those_A": 3.2, "Voronoi_volume_A3": 12.2, "from_the_nearest_Ru_site_A": 1.02, "Bader_charge_e": -0.14}, "over_the_lowest_form_eV": {"r²SCAN": 0.07}}], "lowest_form_over_the_lowest_state_of_B_here_eV": {"r²SCAN": 0.69, "PBEsol": 0.63, "RPBE": 0.67}}, {"defect": "B as an interstitial", "searched": {"PET-MAD": {"starts": 94, "forms": 23, "paths": 189}, "r²SCAN": {"forms": 7, "paths": 6, "further_tops_looked_at": 8}}, "forms": [{"form": "A", "B": {"height_A": 0.83, "neighbours_A": {"Ru": [2.01, 2.07, 2.18]}, "next_atom_beyond_those_A": 2.46, "Voronoi_volume_A3": 10.2, "Bader_charge_e": -0.09}, "over_the_lowest_form_eV": {"r²SCAN": 0.0}}, {"form": "B", "B": {"height_A": 2.03, "neighbours_A": {"Ru": [2.0, 2.06, 2.18]}, "next_atom_beyond_those_A": 2.44, "Voronoi_volume_A3": 10.2, "Bader_charge_e": -0.09}, "host_atoms_well_off_their_sites": 2, "over_the_lowest_form_eV": {"r²SCAN": 0.06}}, {"form": "C", "B": {"height_A": 0.61, "neighbours_A": {"Ru": [1.99, 2.0, 2.19, 2.21, 2.24, 2.25]}, "next_atom_beyond_those_A": 2.63, "Voronoi_volume_A3": 9.8, "Bader_charge_e": -0.07}, "over_the_lowest_form_eV": {"r²SCAN": 0.4}}, {"form": "D", "B": {"height_A": 1.94, "neighbours_A": {"Ru": [2.0, 2.06, 2.08, 2.14, 2.24]}, "next_atom_beyond_those_A": 2.79, "Voronoi_volume_A3": 10.4, "Bader_charge_e": 0.01}, "host_atoms_well_off_their_sites": 1, "over_the_lowest_form_eV": {"r²SCAN": 1.28}}, {"form": "E", "B": {"height_A": 0.5, "neighbours_A": {"Ru": [2.04, 2.12, 2.2, 2.2, 2.21, 2.33]}, "next_atom_beyond_those_A": 2.89, "Voronoi_volume_A3": 10.7, "Bader_charge_e": -0.03}, "host_atoms_well_off_their_sites": 1, "over_the_lowest_form_eV": {"r²SCAN": 1.78}}, {"form": "F", "B": {"height_A": 0.74, "neighbours_A": {"Ru": [1.96, 1.97, 2.06, 2.06, 2.07, 2.14]}, "next_atom_beyond_those_A": 3.22, "Voronoi_volume_A3": 8.6, "Bader_charge_e": -0.11}, "over_the_lowest_form_eV": {"r²SCAN": 1.81}}], "lowest_form_over_the_lowest_state_of_B_here_eV": {"r²SCAN": 0.0, "PBEsol": 0.0, "RPBE": 0.0}, "main_hops": [{"hop": 1, "between_forms": ["A", "C"], "atoms_that_move_A": [["B", 2.62]], "B_at_the_top": {"height_A": 0.14, "neighbours_A": {"Ru": [1.94, 1.96, 2.15, 2.41]}, "next_atom_beyond_those_A": 2.72, "Voronoi_volume_A3": 12.1, "Bader_charge_e": 0.13}, "top_over_its_two_ends_eV": {"r²SCAN": [1.12, 0.72]}, "top_over_the_lowest_form_eV": {"r²SCAN": 1.12}}, {"hop": 2, "between_forms": ["F", "E"], "atoms_that_move_A": [["B", 1.14], ["Ru", 1.05]], "B_at_the_top": {"height_A": 0.74, "neighbours_A": {"Ru": [1.96, 1.97, 2.06, 2.06, 2.07, 2.14]}, "next_atom_beyond_those_A": 3.22, "Voronoi_volume_A3": 8.6, "Bader_charge_e": -0.11}, "top": "Its higher end, as no barrier was found between the two.", "top_over_its_two_ends_eV": {"r²SCAN": [0.0, 0.03]}, "top_over_the_lowest_form_eV": {"r²SCAN": 1.81}}, {"hop": 3, "between_forms": ["A", "D"], "atoms_that_move_A": [["B", 2.69], ["Ru", 0.92]], "B_at_the_top": {"height_A": 1.66, "neighbours_A": {"Ru": [1.94, 1.95, 2.15, 2.21]}, "next_atom_beyond_those_A": 2.62, "Voronoi_volume_A3": 11.2, "Bader_charge_e": 0.17}, "top_over_its_two_ends_eV": {"r²SCAN": [1.83, 0.55]}, "top_over_the_lowest_form_eV": {"r²SCAN": 1.83}}, {"hop": 4, "between_forms": ["A", "E"], "atoms_that_move_A": [["B", 2.58], ["Ru", 1.14]], "B_at_the_top": {"height_A": 0.6, "neighbours_A": {"Ru": [2.06, 2.14, 2.14, 2.31]}, "next_atom_beyond_those_A": 2.58, "Voronoi_volume_A3": 11.8, "Bader_charge_e": -0.06}, "top_over_its_two_ends_eV": {"r²SCAN": [2.04, 0.26]}, "top_over_the_lowest_form_eV": {"r²SCAN": 2.04}}, {"hop": 5, "between_forms": ["F", "D"], "atoms_that_move_A": [["B", 3.92], ["Ru", 0.94]], "B_at_the_top": {"height_A": 1.68, "neighbours_A": {"Ru": [1.9, 1.98, 2.08, 2.27]}, "next_atom_beyond_those_A": 2.64, "Voronoi_volume_A3": 10.2, "Bader_charge_e": 0.25}, "top_over_its_two_ends_eV": {"r²SCAN": [0.45, 0.99]}, "top_over_the_lowest_form_eV": {"r²SCAN": 2.27}}], "lowest_route_along_[0001]": {"hops_in_a_repeat": 3, "repeat_A": {"[0001]": 4.26, "[4-510]": 0.0}, "highest_hop": 1, "migration_barrier_eV": {"r²SCAN": 1.12, "PBEsol": 1.24, "RPBE": 1.06}}, "lowest_route_along_[4-510]": {"hops_in_a_repeat": 4, "repeat_A": {"[0001]": 0.0, "[4-510]": 7.15}, "highest_hop": 5, "migration_barrier_eV": {"r²SCAN": 2.27, "PBEsol": 2.46, "RPBE": 2.12}}}], "result": {"in the perfect crystal": {"carried_in_r²SCAN_by": "B as an interstitial", "activation_energy_eV": {"r²SCAN": 1.75, "PBEsol": 1.81, "RPBE": 1.67}}, "along [0001]": {"carried_in_r²SCAN_by": "B as an interstitial", "activation_energy_eV": {"r²SCAN": 1.12, "PBEsol": 1.24, "RPBE": 1.06}}, "along [4-510]": {"carried_in_r²SCAN_by": "B as an interstitial", "activation_energy_eV": {"r²SCAN": 2.27, "PBEsol": 2.46, "RPBE": 2.12}}, "segregation_energy_eV_negative_if_bound": {"r²SCAN": -1.95, "PBEsol": -2.08, "RPBE": -1.76}, "easiest_top_over_the_lowest_state_in_the_perfect_crystal_eV": {"r²SCAN": -0.83, "PBEsol": -0.84, "RPBE": -0.69}, "easiest_direction_less_the_perfect_crystal_eV": {"r²SCAN": -0.63, "PBEsol": -0.57, "RPBE": -0.6}, "agreement": "The methods agree on the sign. In r²SCAN, PBEsol and RPBE the activation energy is lower along the boundary. They span 0.06 eV, or 10% of the largest.", "with_the_segregation_energy_counted": {"about": "That difference plus the segregation energy is the change in the activation energy of the flux of B, while it's dilute and in equilibrium with the perfect crystal. A strongly bound one soon fills its sites, and then gains less.", "easiest_direction_less_the_perfect_crystal_eV": {"r²SCAN": -2.59, "PBEsol": -2.65, "RPBE": -2.36}, "agreement": "The methods agree on the sign. In r²SCAN, PBEsol and RPBE that flux has a lower activation energy along the boundary. They span 0.29 eV, or 11% of the largest."}, "log10_rates": {"about": "The common logarithm of (kT/h) exp(−E/kT), per second, with that activation energy as E. The prefactor is assumed, and entropies and correlation are left out, so it may be off by a few powers of ten.", "at_100_C": {"easiest direction": {"r²SCAN": -2.2, "PBEsol": -3.9, "RPBE": -1.4, "spread": 2.5}, "perfect crystal": {"r²SCAN": -10.7, "PBEsol": -11.6, "RPBE": -9.7, "spread": 1.9}}, "at_400_C": {"easiest direction": {"r²SCAN": 4.8, "PBEsol": 3.9, "RPBE": 5.2, "spread": 1.3}, "perfect crystal": {"r²SCAN": 0.0, "PBEsol": -0.4, "RPBE": 0.6, "spread": 1.0}}}}, "structures": {"of": "B as an interstitial, at the boundary, relaxed in r²SCAN", "cell_A": [[4.2623, 7.1544, 0.0], [-4.2623, 7.1544, 0.0], [0.0, 0.0, 24.4834]], "boundary_at_z_A": 12.24, "symbols": "Ru Ru Ru Ru Ru Ru Ru Ru Ru Ru Ru Ru Ru Ru Ru Ru Ru Ru Ru Ru Ru Ru Ru Ru Ru Ru Ru Ru Ru Ru Ru Ru Ru Ru Ru Ru Ru Ru Ru Ru Ru Ru Ru Ru Ru Ru Ru Ru Ru Ru Ru Ru Ru Ru Ru Ru Ru Ru Ru Ru Ru Ru Ru Ru Ru Ru Ru Ru Ru Ru Ru Ru Ru Ru Ru Ru Ru Ru Ru Ru Ru Ru Ru Ru Ru Ru Ru Ru Ru Ru Ru Ru Ru Ru Ru Ru Ru Ru Ru Ru Ru Ru Ru Ru Ru Ru Ru Ru B", "lowest_form_A": [[1.07, 2.71, 0.56], [3.2, 4.31, 0.59], [1.07, 0.13, 0.99], [3.2, 1.68, 1.77], [1.07, 2.33, 22.51], [3.2, 6.45, 23.43], [1.07, 4.99, 23.68], [3.2, 1.66, 23.88], [1.07, 9.87, 0.56], [3.2, 11.46, 0.59], [1.07, 7.28, 0.99], [3.2, 8.84, 1.77], [1.07, 9.48, 22.51], [3.2, 13.6, 23.43], [1.07, 12.14, 23.68], [3.2, 8.81, 23.88], [1.07, 4.81, 2.06], [3.2, 6.3, 2.33], [1.06, 2.22, 3.12], [3.2, 3.78, 3.29], [1.07, 6.84, 3.82], [3.2, 1.2, 4.28], [1.06, 4.28, 4.77], [3.2, 5.82, 5.02], [1.06, 1.72, 5.72], [3.2, 3.25, 5.98], [1.06, 6.33, 6.5], [3.2, 0.7, 6.85], [1.06, 3.77, 7.43], [3.2, 5.31, 7.66], [1.06, 1.21, 8.37], [3.2, 2.74, 8.65], [1.09, 5.81, 9.09], [3.2, 0.2, 9.48], [1.06, 3.23, 10.14], [3.2, 4.77, 10.26], [1.09, 0.71, 11.19], [3.2, 2.21, 11.42], [1.1, 5.46, 11.62], [3.2, 4.44, 12.82], [1.06, 2.85, 12.84], [3.2, 7.03, 13.24], [1.08, 5.48, 14.03], [3.2, 2.37, 14.36], [1.06, 0.87, 14.63], [3.2, 4.94, 15.39], [1.06, 3.4, 15.56], [3.2, 0.33, 16.17], [1.06, 5.97, 16.55], [3.2, 2.88, 17.03], [1.06, 1.34, 17.3], [3.2, 5.44, 18.0], [1.06, 3.91, 18.24], [3.2, 0.83, 18.78], [1.07, 6.46, 19.18], [3.2, 3.38, 19.7], [1.06, 1.85, 19.92], [3.2, 5.92, 20.66], [1.06, 4.39, 20.93], [3.2, 1.33, 21.36], [1.07, 6.96, 21.81], [3.2, 3.9, 22.4], [1.07, 11.97, 2.06], [3.2, 13.45, 2.33], [1.07, 9.38, 3.12], [3.2, 10.93, 3.29], [1.06, 13.99, 3.82], [3.2, 8.35, 4.28], [1.07, 11.44, 4.77], [3.2, 12.97, 5.02], [1.07, 8.87, 5.72], [3.2, 10.4, 5.98], [1.07, 13.48, 6.5], [3.2, 7.85, 6.91], [1.07, 10.93, 7.43], [3.2, 12.46, 7.66], [1.07, 8.37, 8.37], [3.2, 9.88, 8.64], [1.05, 12.97, 9.09], [3.2, 7.33, 9.56], [1.07, 10.38, 10.14], [3.2, 11.93, 10.25], [1.04, 7.86, 11.19], [3.2, 9.33, 11.43], [1.03, 12.61, 11.62], [3.2, 11.61, 12.81], [1.07, 10.01, 12.84], [3.2, 14.23, 13.37], [1.05, 12.64, 14.03], [3.2, 9.52, 14.32], [1.07, 8.03, 14.63], [3.2, 12.11, 15.37], [1.07, 10.56, 15.56], [3.2, 7.48, 16.1], [1.07, 13.12, 16.55], [3.2, 10.04, 17.03], [1.07, 8.5, 17.3], [3.2, 12.6, 18.0], [1.07, 11.06, 18.24], [3.2, 7.98, 18.77], [1.06, 13.61, 19.18], [3.2, 10.53, 19.7], [1.07, 9.0, 19.92], [3.2, 13.08, 20.65], [1.07, 11.55, 20.93], [3.2, 8.48, 21.36], [1.07, 14.12, 21.81], [3.2, 11.06, 22.41], [-1.06, 6.62, 11.41]], "top_of_the_easiest_route_A": [[1.07, 2.71, 0.56], [3.2, 4.31, 0.59], [1.07, 0.13, 0.99], [3.2, 1.68, 1.77], [1.07, 2.33, 22.51], [3.2, 6.45, 23.43], [1.07, 4.99, 23.68], [3.2, 1.66, 23.88], [1.07, 9.87, 0.56], [3.2, 11.46, 0.59], [1.07, 7.28, 0.99], [3.2, 8.84, 1.77], [1.07, 9.48, 22.51], [3.2, 13.6, 23.43], [1.07, 12.14, 23.68], [3.2, 8.81, 23.88], [1.06, 4.82, 2.06], [3.19, 6.3, 2.33], [1.06, 2.25, 3.12], [3.18, 3.8, 3.29], [1.05, 6.86, 3.82], [3.18, 1.22, 4.27], [1.04, 4.31, 4.76], [3.17, 5.85, 5.02], [1.04, 1.75, 5.71], [3.17, 3.28, 5.96], [1.03, 6.36, 6.5], [3.16, 0.74, 6.89], [1.03, 3.81, 7.42], [3.16, 5.35, 7.65], [1.03, 1.27, 8.34], [3.16, 2.8, 8.66], [1.01, 5.85, 9.09], [3.16, 0.22, 9.51], [1.03, 3.33, 10.13], [3.17, 4.87, 10.26], [0.85, 0.81, 10.91], [3.18, 2.22, 11.37], [1.05, 5.53, 11.65], [3.23, 4.42, 12.79], [1.07, 2.82, 12.83], [3.24, 6.98, 13.28], [1.18, 5.36, 14.04], [3.23, 2.31, 14.33], [1.1, 0.82, 14.63], [3.25, 4.88, 15.4], [1.1, 3.33, 15.58], [3.24, 0.3, 16.16], [1.12, 5.93, 16.54], [3.24, 2.83, 17.04], [1.1, 1.3, 17.3], [3.23, 5.42, 18.0], [1.1, 3.88, 18.25], [3.23, 0.8, 18.8], [1.09, 6.43, 19.18], [3.22, 3.36, 19.7], [1.09, 1.83, 19.93], [3.22, 5.9, 20.66], [1.08, 4.38, 20.93], [3.21, 1.31, 21.36], [1.08, 6.95, 21.81], [3.21, 3.9, 22.41], [1.06, 11.97, 2.06], [3.19, 13.46, 2.33], [1.05, 9.4, 3.12], [3.18, 10.95, 3.29], [1.05, 14.01, 3.82], [3.17, 8.38, 4.27], [1.04, 11.46, 4.76], [3.17, 13.01, 5.02], [1.03, 8.9, 5.72], [3.17, 10.43, 5.97], [1.03, 13.53, 6.5], [3.16, 7.89, 6.88], [1.03, 10.96, 7.42], [3.16, 12.5, 7.65], [1.02, 8.44, 8.36], [3.15, 9.96, 8.65], [1.02, 13.03, 9.09], [3.09, 7.36, 9.46], [1.04, 10.47, 10.13], [3.16, 12.0, 10.26], [1.04, 7.86, 11.15], [3.12, 9.4, 11.37], [1.06, 12.69, 11.64], [3.2, 11.58, 12.81], [1.06, 9.99, 12.85], [3.42, 14.03, 13.58], [1.08, 12.58, 14.03], [3.24, 9.49, 14.32], [1.15, 8.0, 14.67], [3.24, 12.05, 15.38], [1.11, 10.5, 15.57], [3.24, 7.44, 16.12], [1.11, 13.08, 16.55], [3.23, 9.99, 17.05], [1.11, 8.45, 17.31], [3.23, 12.57, 18.0], [1.1, 11.03, 18.25], [3.23, 7.95, 18.78], [1.09, 13.58, 19.18], [3.22, 10.51, 19.7], [1.09, 8.98, 19.93], [3.22, 13.06, 20.65], [1.08, 11.53, 20.93], [3.21, 8.46, 21.36], [1.08, 14.11, 21.81], [3.21, 11.05, 22.41], [-1.92, 7.52, 12.1]]}, "run_times": ["search for forms and paths on the learned potential PET-MAD, 11 runs (96 to 109 atoms): 2 to 509 s each on 8 vCPUs (AMD EPYC, Intel Xeon).", "search for forms and paths on the learned potential PET-MAD (109 atoms): 1,109 s on 16 vCPUs (AMD EPYC).", "r²SCAN relaxations of forms, paths and saddles in the DFT code, 20 runs (96 to 109 atoms): 37 to 2,488 s each on 8 vCPUs (AMD EPYC, AMD EPYC 9755, Intel Xeon, Intel Xeon 6975P-C, Intel Xeon Platinum 8259CL).", "r²SCAN single point, with a search for lower electronic states, in the DFT code, 12 runs (108 to 109 atoms): 35 to 46 s each on one H100.", "PBEsol stresses of the perfect crystal, for its lattice, in the DFT code (2 atoms): 13 s on 16 vCPUs (AMD EPYC).", "PBEsol single point, with a search for lower electronic states, in the DFT code, 10 runs (96 to 109 atoms): 238 to 857 s each on 8 vCPUs (AMD EPYC, AMD EPYC 9755, Intel Xeon).", "RPBE stresses of the perfect crystal, for its lattice, in the DFT code (2 atoms): 13 s on 16 vCPUs (AMD EPYC).", "RPBE single point, with a search for lower electronic states, in the DFT code, 10 runs (96 to 109 atoms): 251 to 615 s each on 8 vCPUs (AMD EPYC, AMD EPYC 9755, Intel Xeon).", "r²SCAN single point, with a search for lower electronic states, in the DFT code (108 atoms): 37 s on one H200.", "r²SCAN single point, with a search for lower electronic states, in the DFT code, 4 runs (96 to 97 atoms): 660 to 737 s each on 8 vCPUs (AMD EPYC)."]}